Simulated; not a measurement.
{"film": "amorphous In–Zn oxide (In:Zn = 2:1)", "defect": "an oxygen vacancy", "series": "Oxygen vacancies in amorphous In–Zn oxide (In:Zn = 2:1), from site to site", "method": "Plane-wave PAW DFT in our DFT code, at the one k-point (¼, ¼, ¼) and at the film's own fixed lattice. r²SCAN found the structures, with the middle of a smooth cutoff at 330 eV in the searches and then at 540 eV. HSE06, DD-PBE0 and HISS are single points at those structures, at 510 eV. DD-PBE0 has 1/ε∞ = 0.246 of exact exchange, by the film's calculated ε∞, and HISS is a double range-separated hybrid. An even number of electrons was relaxed without spin, and then tested for a lower magnetic state in r²SCAN, but in the hybrids only at saddles with a narrow gap. \"HSE06, relaxed\" is no single point, but has each structure converged again in HSE06. At each charge DFT relaxed starting structures about the site, and for a full shell that stayed there a learned potential proposed more. The lowest form at the site was taken, which needn't be the lowest in the cell. Where hops were searched, it then settled, step by step, into any lower minimum that it reaches with its electrons kept, either over less than 0.2 eV or, if that minimum is no hop away, by a way no higher than its lowest hop. Values are for the settled form unless they say otherwise. A vacancy lies at that O site of the perfect film which is left over when all O are matched to those by the least movement, so it can move while trapped electrons stay on some of the same metals. An ionised one often settles at another site, and its main level then includes that move. Annealing, which wasn't done, would let an ionised one find lower sites and the glass close up further about it, and so raise its levels. A hop moves an O or H by over 1.5 Å to another site, or changes what an H is bonded to. It keeps any trapped electrons at every minimum and saddle on its way, and in r²SCAN has a barrier back of at least 0.15 eV. Its barrier is r²SCAN's highest saddle over the start, with no zero-point energy or correction for images. Where it has several, those within 0.1 eV of that one were tested too, and some lower ones, as where its prefactor is large. Its rate adds the waiting time over any of them that lengthens the wait by a quarter or more in some method. An untested one may still be the slowest. A rate is along that one way, and counts no time in any minimum but the start. A hop's end may fall further. A single hop may be undone, so these aren't the activation energies of diffusion. Climbing-image nudged elastic bands (NEBs) ran towards the likeliest neighbouring minima. A saddle was sought at each hump, and any that converged was relaxed down both sides, until saddles, or NEBs with no hump, joined the two ends, or a few rounds had run. The lowest hops found are given, with each sort of end in turn. Rates are from harmonic transition-state theory with quantum modes and no thermal expansion, times Skodje and Truhlar's tunnelling factor for a parabolic barrier. A prefactor is one saddle's rate divided by exp(−barrier/kT), so it includes the zero-point energy, which the barrier leaves out. Every method's rate has r²SCAN's prefactor, in which any other mode within 15 cm⁻¹ of zero counts as 15. The modes are the whole cell's, at the lower cutoff. Structures and charges are r²SCAN's. In, Ga and Zn count as bonded to O within 2.65, 2.35 and 2.5 Å, and to H within 2.45, 2.2 and 2.25. A bond to O is broken or made if it passes that by 0.15 Å on both sides. Coordinates are in Å from the O, the vacant site, the H or the middle of two H.", "film's_making": "The film is modelled by 8 cubic, periodic and stoichiometric cells of 168 atoms, with no surface and no hydrogen of their own. A learned potential cooled each from a melt, at 30 K/ps from 1,900 to 700 K, at no pressure. Most compositions were cooled more slowly, but those like this one then tend to crystallise. r²SCAN relaxed the cells to zero pressure, though a cube keeps a shear stress of about 1 GPa, and aged them: it put a vacancy (neutral, and +2) or a proton at each O, or a hydride beside each metal atom, relaxed, undid that and relaxed again, and kept any form that was over 0.04 eV lower with no O–O or metal–metal bond. A wider search can still find lower ones. A sputtered or ALD film isn't made so, and its structure may differ.", "known_errors": "At 34 sites r²SCAN's search was repeated with twice the effort and another seed. Of their 50 lowest barriers, 37 stayed within 0.05 eV. The rest moved by a median of 24%, and three several-fold, mostly as the defect began in another form. At the full cutoff and with opposite finite differences, 12 hops' r²SCAN prefactors moved by 0.08 of a decade (root mean square; 20%), but the harmonic approximation itself wasn't tested. Converged again in cells eight times as large, in r²SCAN at the lower cutoff, 61 barriers moved by 0.10 eV (root mean square; 12% of their mean), and most where the defect rearranges the film widely. Nine more had saddles whose filled level lay over r²SCAN's conduction edge or within 0.3 eV of it, and at least four of those ionised. Even with their electrons kept at the defect, the nine fell by 25% on average (17% in HSE06 at those structures), and two by over 75%. At the same structures, 31 r²SCAN barriers differed in VASP by 0.05 eV (root mean square; 6%). Against the RPA at the same structures, 36 barriers of defects with H were on average 12% lower in r²SCAN, and 7 to 8% in HSE06 and DD-PBE0, while HISS's scattered by 12%. For 24 of bare vacancies, the root mean square difference was 5% in HSE06 and DD-PBE0, 10% in r²SCAN and 14% in HISS. ", "lab_check": "We found no measured barrier or rate that is known to be this defect's, so these values are unchecked. Models of films' anneals and transistors' drift that were built on like calculations have missed their tests against measurements.", "cell": {"atoms": "In48 Zn24 O96", "side_Å": 13.08, "film's_density_g/cm³": 6.48}, "site": "cell 8, site 73 (InZn3), an O that was chosen at random, apart from its cell's others", "charges": [{"charge": "+2", "start": {"vacant_O_site_in_the_perfect_film,_which_isn't_the_chosen_one": {"its_metals_(and_how_many_O_each_has)": "Zn at 1.96 Å (5 O), In at 2.12 Å (6 O), In at 2.17 Å (6 O), In at 2.42 Å (6 O)", "Bader_charge_e": -1.29, "electron's_potential_energy_over_the_mean_at_O_eV": 0.38}}, "search": "21 relaxations at neighbouring places, 37 NEBs and 35 saddles, after pooling with another search in this cell", "hops": [{"hop": "the vacancy moves", "saddles_on_the_way": 1, "at_the_highest": "a rearrangement on the way", "film's_change": {"furthest_move": "O by 2.24 Å", "move_over_0.5_Å": "4 O and 1 In", "bonds_broken": "2 In–O and 1 Zn–O", "bonds_made": "4 In–O"}, "saddle": {"its_unstable_mode_moves_most": "O", "moving_O's_metals": "Zn at 1.94 Å (4 O), In at 2.05 Å (6 O), Zn at 2.05 Å (4 O)", "atoms_within_3.5_Å_of_the_moving_O_xyz": "O 0.00 0.00 0.00; Zn -1.79 -0.36 -0.65; In 1.45 -1.42 -0.29; Zn -0.80 1.02 1.59; O -2.44 1.10 0.50; Zn 0.58 2.76 -0.88; In -0.91 -1.91 2.16; O -2.53 -1.70 0.72; O 0.44 -2.95 1.00; O 3.05 0.30 0.78; O 0.67 1.70 2.65; O 1.50 1.73 -2.35; O 0.49 -2.78 -1.67; Zn 2.35 1.81 1.74; O -1.58 -0.17 3.06", "imaginary_wavenumber_cm⁻¹": 53}, "end": {"metals_about_the_emptied_site": "In2Zn2"}, "end_over_the_start_eV": {"r²SCAN": -0.57, "HSE06": -0.52, "DD-PBE0": -0.52, "HISS": -0.46, "HSE06, relaxed": -0.48}, "barrier_eV": {"r²SCAN": 0.25, "HSE06": 0.24, "DD-PBE0": 0.24, "HISS": 0.23, "HSE06, relaxed": 0.29}, "barrier's_range_across_methods": {"eV": 0.06, "percent_of_their_mean": 24}, "repeats": [{"method": "Exact exchange with RPA correlation in our DFT code, on r²SCAN's orbitals, with a screening cutoff of 200 eV and at the same k-point and structures. The program warns of so coarse a mesh, but in one InGaZnO₄ cell a 2×2×2 one moved a level and two barriers by under 0.01 eV (about 1% of a barrier).", "barrier_eV": 0.24}], "zero-point_change_eV": 0.0, "rates": {"100 °C": {"prefactor_THz": 1.7, "log10_of_the_rate_per_second": {"r²SCAN": 8.8, "HSE06": 9.0, "DD-PBE0": 9.0, "HISS": 9.2, "HSE06, relaxed": 8.4}, "range_in_decades": 0.8}, "250 °C": {"prefactor_THz": 1.8, "log10_of_the_rate_per_second": {"r²SCAN": 9.8, "HSE06": 9.9, "DD-PBE0": 9.9, "HISS": 10.1, "HSE06, relaxed": 9.5}, "range_in_decades": 0.6}, "400 °C": {"prefactor_THz": 1.8, "log10_of_the_rate_per_second": {"r²SCAN": 10.4, "HSE06": 10.5, "DD-PBE0": 10.5, "HISS": 10.6, "HSE06, relaxed": 10.1}, "range_in_decades": 0.5}}}, {"hop": "the vacancy moves", "saddles_on_the_way": 1, "film's_change": {"furthest_move": "O by 2.45 Å", "move_over_0.5_Å": "4 O and 1 In", "bonds_broken": "3 In–O", "bonds_made": "3 In–O and 1 Zn–O"}, "saddle": {"its_unstable_mode_moves_most": "O", "moving_O's_metals": "In at 1.98 Å (5 O), Zn at 2.01 Å (5 O), In at 2.09 Å (6 O)", "atoms_within_3.5_Å_of_the_moving_O_xyz": "O 0.00 0.00 0.00; In -0.55 -0.21 -1.89; Zn -1.42 1.10 0.90; In 1.58 0.38 1.31; O -2.55 -0.01 -0.80; O 0.09 1.34 2.35; O 0.54 -1.42 2.38; O 2.99 0.72 -0.38; O 1.14 3.05 -0.50; In 0.23 -3.06 1.22; O -2.49 -0.10 2.16; O 1.11 0.77 -3.06", "imaginary_wavenumber_cm⁻¹": 55}, "end": {"metals_about_the_emptied_site": "In3"}, "end_over_the_start_eV": {"r²SCAN": -0.18, "HSE06": -0.18, "DD-PBE0": -0.18, "HISS": -0.21, "HSE06, relaxed": -0.15}, "barrier_eV": {"r²SCAN": 0.51, "HSE06": 0.41, "DD-PBE0": 0.41, "HISS": 0.32, "HSE06, relaxed": 0.44}, "barrier's_range_across_methods": {"eV": 0.19, "percent_of_their_mean": 45}, "zero-point_change_eV": 0.04, "rates": {"100 °C": {"prefactor_THz": 0.44, "log10_of_the_rate_per_second": {"r²SCAN": 4.8, "HSE06": 6.1, "DD-PBE0": 6.1, "HISS": 7.3, "HSE06, relaxed": 5.8}, "range_in_decades": 2.5}, "250 °C": {"prefactor_THz": 0.53, "log10_of_the_rate_per_second": {"r²SCAN": 6.8, "HSE06": 7.8, "DD-PBE0": 7.7, "HISS": 8.6, "HSE06, relaxed": 7.5}, "range_in_decades": 1.8}, "400 °C": {"prefactor_THz": 0.57, "log10_of_the_rate_per_second": {"r²SCAN": 8.0, "HSE06": 8.7, "DD-PBE0": 8.7, "HISS": 9.4, "HSE06, relaxed": 8.5}, "range_in_decades": 1.4}}}], "notes": ["1 of the lowest hops didn't hold at the full cutoff."]}, {"charge": "0", "start": {"vacant_O_site_in_the_perfect_film": {"its_metals_(and_how_many_O_each_has)": "Zn at 1.93 Å (4 O), Zn at 1.93 Å (4 O), Zn at 2.02 Å (4 O), In at 2.27 Å (5 O)", "Bader_charge_e": -1.27, "electron's_potential_energy_over_the_mean_at_O_eV": 0.09}, "trapped_electrons": {"of_the_highest_filled_level": "In with 3 O has 24% (and gains 0.84 e), Zn with 3 O has 15% (and gains 0.29 e)", "closest_of_those_metals": "In–Zn at 2.76 Å, against 3.09 in the perfect film"}}, "search": "12 relaxations at neighbouring places, 19 NEBs and 27 saddles", "ionising": "It can give electrons to the conduction band. In r²SCAN the lowest such way found has its top 1.00 eV over the start. That is only an upper bound, and has no rate, since the band lies well over its true edge at this k-point.", "hops": [{"hop": "the vacancy moves", "saddles_on_the_way": 1, "film's_change": {"furthest_move": "O by 1.58 Å", "move_over_0.5_Å": "1 O", "bonds_broken": "1 In–O", "bonds_made": "1 Zn–O"}, "saddle": {"its_unstable_mode_moves_most": "O", "moving_O's_metals": "Zn at 1.91 Å (4 O), Zn at 1.93 Å (4 O), In at 2.14 Å (3 O)", "atoms_within_3.5_Å_of_the_moving_O_xyz": "O 0.00 0.00 0.00; Zn 0.63 1.78 -0.24; Zn -1.92 0.00 -0.19; In 1.20 -1.77 0.14; Zn 0.03 -0.95 2.59; O 1.99 1.25 -1.70; O -2.22 1.70 -1.32; O -2.42 -1.70 -1.04; O -2.97 0.94 1.26; O 1.13 2.86 1.43; In 0.99 0.40 -3.27; Zn 3.37 0.23 -0.78", "imaginary_wavenumber_cm⁻¹": 110}, "end": {"trapped_electrons": {"of_the_highest_filled_level": "In with 3 O has 20% (and gains 0.67 e)"}, "metals_about_the_emptied_site": "In3Zn"}, "end_over_the_start_eV": {"r²SCAN": 0.32, "HSE06": 0.45, "DD-PBE0": 0.49, "HISS": 0.77}, "barrier_eV": {"r²SCAN": 0.49, "HSE06": 0.54, "DD-PBE0": 0.56, "HISS": 0.7, "HSE06, relaxed": 0.53}, "barrier's_range_across_methods": {"eV": 0.22, "percent_of_their_mean": 38}, "repeats": [{"method": "Exact exchange with RPA correlation in our DFT code, on r²SCAN's orbitals, with a screening cutoff of 200 eV and at the same k-point and structures. The program warns of so coarse a mesh, but in one InGaZnO₄ cell a 2×2×2 one moved a level and two barriers by under 0.01 eV (about 1% of a barrier).", "barrier_eV": 0.65}], "zero-point_change_eV": -0.02, "rates": {"100 °C": {"prefactor_THz": 10.0, "log10_of_the_rate_per_second": {"HSE06": 5.7, "DD-PBE0": 5.4, "HISS": 3.5, "HSE06, relaxed": 5.9}, "range_in_decades": 2.4}, "250 °C": {"prefactor_THz": 9.9, "log10_of_the_rate_per_second": {"HSE06": 7.8, "DD-PBE0": 7.6, "HISS": 6.2, "HSE06, relaxed": 7.9}, "range_in_decades": 1.7}, "400 °C": {"prefactor_THz": 9.7, "log10_of_the_rate_per_second": {"HSE06": 8.9, "DD-PBE0": 8.8, "HISS": 7.7, "HSE06, relaxed": 9.1}, "range_in_decades": 1.3}}, "notes": ["At the saddle, in r²SCAN, the highest filled level lies over the conduction edge or within 0.3 eV of it, so in a larger cell the band may take its electrons.", "At the end, in r²SCAN, HSE06 and HISS, the highest filled level lies over the conduction edge or within 0.3 eV of it, so in a larger cell the band may take its electrons.", "At the end, relaxing in HSE06 led to another structure, with a move of 0.6 Å, so that has no value.", "In HISS there is little or no barrier back, so the end wouldn't last."]}]}], "note_on_the_runs": "A run of rough relaxations has up to four, with the time of all and the steps of the longest.", "run_times": ["rough r²SCAN relaxations of a search, in our DFT code, 9 runs (167 atoms): 349 to 649 s each on 4 vCPUs (AMD EPYC, AMD EPYC 9755).", "rough r²SCAN bands, with their saddles and descents, in our DFT code, 56 runs (167 atoms): 92 to 2,159 s each on 8 vCPUs (AMD EPYC, AMD EPYC 9755, Intel Xeon).", "a rough r²SCAN saddle and its descents, in our DFT code, 4 runs (167 atoms): 305 to 777 s each on 4 vCPUs (AMD EPYC, AMD EPYC 9755, Intel Xeon).", "r²SCAN saddle search and single point, in our DFT code, 5 runs (167 atoms): 192 to 771 s each on 8 vCPUs (AMD EPYC).", "single points in HSE06, DD-PBE0, HISS, with the search for lower states, in our DFT code, 8 runs (167 atoms): 38 to 150 s each on one H100.", "HSE06 saddle search and single point, in our DFT code, 3 runs (167 atoms): 31 to 66 s each on one H100.", "r²SCAN relaxation and single point, in our DFT code, 4 runs (167 atoms): 166 to 794 s each on 8 vCPUs (AMD EPYC, AMD EPYC 9755, Intel Xeon).", "HSE06 relaxation and single point, in our DFT code, 4 runs (167 atoms): 21 to 24 s each on one H100.", "the whole cell's rough r²SCAN force constants, by finite differences, in our DFT code, 7 runs (167 atoms): 181 to 214 s each on one H100.", "single point with r²SCAN, then the RPA, in our DFT code, 4 runs (167 atoms): 100 to 291 s each on one H100.", "single points in r²SCAN, HSE06, DD-PBE0, HISS, with the search for lower states, in our DFT code, 2 runs (167 atoms): 44 to 45 s each on one H100."]}